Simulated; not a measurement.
{"material": "amorphous Si₄₉Y₂₉Sc₂₂ oxide", "family": "silicate, aluminate and oxynitride glasses", "design": {"Al": 0, "Mg": 0, "Sr": 0, "La": 0, "Y": 29, "Sc": 22, "Ta": 0, "Ti": 0, "nitrogen": 0}, "nominal_atomic_percent": {"Si": 17.85, "Y": 10.56, "Sc": 8.02, "O": 63.57}, "method": "One small cell of this glass, which a learned potential quenched from the melt. r²SCAN in the DFT code relaxed the atoms without spin, in a cell whose volume the potential had set, and HSE06 was run on the result. A gap lies between a cell's highest filled and lowest empty levels at Γ, so tail and defect states count. The formation energy is from the elements' crystals and O₂ and N₂ molecules, with no correction. The quench is many orders of magnitude faster than any real melt's, and the glass has no hydrogen or pores, so a deposited film may be denser or lighter. This composition may crystallise or unmix when it is really melted.", "check_against_measurements": "None of these values has been checked against measurements.", "atoms_in_the_cell": {"O": 49, "Sc": 6, "Si": 14, "Y": 8}, "shows_crystalline_order": false, "formation_energy_ev_per_atom": -3.308, "r2scan_gap_ev": 4.657, "hse06_gap_ev": 5.877, "relaxation": {"converged": true, "steps": 8, "energy_change_ev": -0.134, "largest_force_left_ev_per_angstrom": 0.034}, "structure_from_the_learned_potential": {"cubic_cell_side_angstrom": 10.076, "positions_angstrom": {"O": [[5.129, 8.569, 5.503], [9.412, 6.54, 5.859], [7.282, 7.013, 9.761], [6.16, 8.678, 7.908], [6.742, 4.597, 4.872], [1.897, 8.72, 8.515], [1.246, 6.261, 2.987], [3.918, 1.659, 0.419], [8.935, 0.866, 9.302], [1.522, 0.205, 6.455], [0.881, 0.69, 3.807], [3.76, 6.409, 4.701], [6.728, 2.886, 7.572], [8.578, 4.468, 8.691], [6.238, 5.291, 2.324], [5.381, 1.521, 2.837], [1.479, 4.381, 8.604], [6.388, 0.734, 6.271], [7.876, 8.704, 6.1], [9.962, 8.541, 0.327], [9.488, 3.616, 6.23], [4.643, 7.746, 0.376], [3.424, 0.948, 4.464], [1.898, 6.971, 0.458], [8.283, 2.542, 1.068], [8.387, 2.081, 4.149], [6.81, 0.089, 0.461], [3.818, 3.512, 3.195], [1.236, 2.144, 1.204], [9.737, 8.214, 4.12], [3.831, 0.309, 7.734], [3.892, 3.522, 7.8], [3.605, 4.653, 0.239], [6.299, 5.487, 7.498], [7.263, 7.088, 4.198], [1.774, 2.507, 5.519], [1.497, 5.088, 5.843], [2.446, 8.545, 4.666], [5.031, 2.739, 5.383], [0.014, 4.62, 1.126], [6.32, 4.213, 9.832], [0.524, 3.827, 3.676], [1.745, 1.193, 9.016], [9.036, 0.271, 1.906], [4.4, 8.222, 2.94], [3.671, 6.003, 7.987], [10.036, 7.05, 8.444], [2.474, 9.845, 1.258], [8.69, 5.416, 3.012]], "Sc": [[5.414, 7.029, 8.826], [7.348, 2.683, 5.549], [1.289, 6.944, 4.929], [10.045, 5.341, 7.421], [9.682, 1.986, 2.794], [4.926, 1.835, 7.266]], "Si": [[1.888, 0.937, 5.032], [2.361, 1.203, 0.514], [8.545, 7.655, 5.048], [8.165, 0.933, 0.684], [3.993, 8.024, 4.487], [7.144, 5.552, 3.66], [4.383, 2.188, 3.954], [3.108, 4.647, 8.74], [6.959, 4.27, 8.338], [6.316, 9.221, 6.383], [0.754, 3.715, 5.334], [1.007, 7.765, 9.49], [2.267, 0.065, 7.892], [0.205, 5.078, 2.642]], "Y": [[0.039, 2.87, 9.561], [8.255, 8.712, 8.907], [5.064, 3.302, 1.349], [3.521, 6.437, 1.687], [4.614, 4.937, 6.057], [0.673, 9.018, 2.35], [7.947, 5.337, 0.746], [4.843, 9.731, 1.394]]}}, "structure_relaxed_by_dft": {"cubic_cell_side_angstrom": 10.076, "positions_angstrom": {"O": [[5.115, 8.607, 5.487], [9.385, 6.563, 5.893], [7.343, 7.081, 9.739], [6.196, 8.695, 7.896], [6.753, 4.573, 4.868], [2.015, 8.68, 8.515], [1.255, 6.217, 3.028], [3.939, 1.627, 0.402], [8.916, 0.862, 9.274], [1.491, 0.169, 6.463], [0.825, 0.687, 3.822], [3.74, 6.421, 4.797], [6.73, 2.923, 7.579], [8.586, 4.485, 8.709], [6.244, 5.296, 2.325], [5.322, 1.477, 2.861], [1.479, 4.397, 8.592], [6.413, 0.76, 6.273], [7.871, 8.733, 6.058], [10.029, 8.606, 0.261], [9.405, 3.615, 6.189], [4.658, 7.705, 0.392], [3.362, 0.98, 4.485], [1.9, 6.982, 0.511], [8.34, 2.546, 1.052], [8.256, 2.091, 4.031], [6.761, 0.196, 0.482], [3.84, 3.515, 3.186], [1.255, 2.125, 1.193], [9.72, 8.156, 4.087], [3.848, 0.308, 7.653], [3.889, 3.515, 7.826], [3.585, 4.62, 0.26], [6.337, 5.536, 7.512], [7.233, 7.063, 4.227], [1.68, 2.489, 5.564], [1.428, 5.079, 5.845], [2.418, 8.541, 4.622], [4.999, 2.742, 5.397], [0.035, 4.637, 1.126], [6.32, 4.284, 9.839], [0.477, 3.789, 3.676], [1.76, 1.143, 9.02], [9.042, 0.265, 1.868], [4.392, 8.166, 2.956], [3.705, 6.004, 8.026], [0.047, 7.059, 8.433], [2.492, 9.841, 1.286], [8.692, 5.433, 3.008]], "Sc": [[5.453, 7.057, 8.828], [7.402, 2.686, 5.544], [1.271, 6.936, 4.933], [10.025, 5.344, 7.436], [9.652, 1.97, 2.784], [4.945, 1.859, 7.284]], "Si": [[1.835, 0.935, 5.048], [2.381, 1.183, 0.516], [8.529, 7.645, 5.039], [8.164, 0.949, 0.653], [3.968, 8.012, 4.499], [7.144, 5.535, 3.66], [4.355, 2.185, 3.968], [3.114, 4.651, 8.754], [6.966, 4.3, 8.351], [6.308, 9.247, 6.372], [0.7, 3.715, 5.33], [1.073, 7.776, 9.494], [2.297, 0.05, 7.875], [0.199, 5.054, 2.654]], "Y": [[0.062, 2.85, 9.577], [8.346, 8.71, 8.808], [5.073, 3.247, 1.357], [3.551, 6.4, 1.684], [4.658, 4.931, 6.097], [0.672, 9.015, 2.33], [7.958, 5.38, 0.752], [4.846, 9.701, 1.425]]}}, "run_times": ["a learned potential's quench at 7 K/ps in LAMMPS, 4 melts to a run, 4 runs (398 atoms): 3,616 to 4,483 s each on 4 vCPUs (AMD EPYC).", "a learned potential's quench of 6 small cells in LAMMPS (77 atoms): 231 s on 4 vCPUs (AMD EPYC).", "r²SCAN relaxation, 6 runs (77 to 82 atoms): 24 to 97 s each on 16 vCPUs (AMD EPYC, Intel Xeon).", "r²SCAN single point, 6 runs (77 to 82 atoms): 14 to 30 s each on 16 vCPUs (AMD EPYC, Intel Xeon).", "HSE06 single point, 6 runs (77 to 82 atoms): 11 to 49 s each on 16 vCPUs (AMD EPYC, Intel Xeon)."]}